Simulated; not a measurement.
{"subject": "Segregation of N to the Σ9 (114)[1-10] symmetric tilt boundary of Rh (fcc)", "series": ["Guests at the Σ9 (114)[1-10] symmetric tilt boundary of Rh (fcc), in which the guest changes", "N at the grain boundaries of Rh (fcc), in which the boundary changes", "N at the Σ9 (114)[1-10] symmetric tilt boundary of fcc metals, in which the host changes"], "method": "Plane-wave PAW r²SCAN, at a cutoff of 510 eV, with no spin–orbit coupling, zero-point energy or entropy. The periodic cell has 216 sites and one guest for every 1.23 nm² of the boundary, 10.7 Å from its images. Its size is fixed, and its second boundary, whose atoms are held, is 12.3 Å away. The learned potential PET-MAD proposed forms at the boundary from 64 starts. r²SCAN relaxed 7 of those forms, mostly the likeliest to be lowest. The perfect crystal, in a cell of 108 sites, was searched likewise. The starts had the guest both on sites and in holes, and an atom that it replaces goes to the perfect crystal. A guest beside a vacancy wasn't tried, and a large one may lie lower there. Relaxations ran to 0.015 eV/Å, looser than the program's default, on 4 k-points with a Gaussian smearing of 0.25 eV. Each energy is a single point on 20 k-points, at a smearing of 0.15 eV, with a search for lower electronic states, extrapolated to no smearing. In those the program solves a few k-points and interpolates to the rest, which isn't its default, and the search's trials take a coarser mesh. The other cells' meshes are about as dense. The other methods are such single points on r²SCAN's lowest structures, scaled to their own volume of Rh: PBEsol (480 eV, lengths × 0.9943) and RPBE (480 eV, lengths × 1.0142). Neighbours are an element's atoms up to 1.25 times as far as its nearest. A segregation energy is a form's energy less that of the guest's lowest form in the perfect crystal, so a negative one means that the boundary binds it. Whether the guest would dissolve or precipitate isn't tested.", "known_errors": "In our tests on 14 cases in metals, twice the area moved the lowest segregation energy by 0.04 eV on average (6% of the mean size, and at most 0.20 eV), and the change in the work of separation by 0.05 eV on average (5% of the mean size, and at most 0.39 eV). Harder searches on other potentials found a form over 0.05 eV lower, in the bulk or at the boundary, in none of 40 random cases, and on the faces in 1 of 40.", "lab_check": "This sort missed its lab check, of segregation energies in metals. Differences between guests' enthalpies in one metal were off by 0.43 eV, or 139% of their measured size. The median of three of our higher-energy boundaries stood for a polycrystal. Ours is the lowest site's energy at 0 K, while a measurement is made hot, and averages over many sites.", "clean_boundary": {"method": "r²SCAN", "crystal": "fcc", "sigma": 9, "disorientation_deg": 38.94, "energy_J_m2": 1.258, "excess_volume_A": 0.16, "work_of_separation_J_m2": 4.35, "roomiest_hole_radius_A": 2.01, "roomiest_hole_radius_in_the_bulk_A": 1.9, "repeat_in_coincidence_cells": 1, "found_by": "A search of 1,774 trials on interatomic potentials, ranked by the learned PET-MAD, varied the grains' slide, the boundary's number of atoms and its repeat, at the crystal's composition. r²SCAN relaxed the lowest candidates, and this is the lowest of those that ended soundly, or the simplest that ties with it. Another form lies within 3% of its energy."}, "in_the_perfect_crystal": [{"form": "interstitial", "r²SCAN": {"nearest_site_of_the_clean_cell_A": 1.9, "guest_to_neighbours_A": {"Rh": [2.0, 2.0, 2.0, 2.0, 2.0, 2.0]}, "guest_Voronoi_volume_A3": 8.0, "largest_move_of_the_host_A": 0.1, "guest_Bader_charge_e": -0.91}}, {"form": "interstitial", "r²SCAN": {"nearest_site_of_the_clean_cell_A": 1.64, "guest_to_neighbours_A": {"Rh": [1.86, 1.86, 1.86, 1.86]}, "guest_Voronoi_volume_A3": 9.7, "largest_move_of_the_host_A": 0.22, "guest_Bader_charge_e": -0.8, "above_the_lowest_eV": 0.11}}], "at_the_boundary": [{"form": "interstitial, 3.1 Å from the plane", "such_places_per_nm2": 6.53, "r²SCAN": {"nearest_site_of_the_clean_cell_A": 1.62, "guest_to_neighbours_A": {"Rh": [1.88, 1.88, 1.9, 1.91]}, "guest_Voronoi_volume_A3": 10.2, "largest_move_of_the_host_A": 0.31, "guest_Bader_charge_e": -0.79, "segregation_energy_eV": -1.25}}, {"form": "interstitial, 1.2 Å from the plane", "such_places_per_nm2": 6.53, "r²SCAN": {"nearest_site_of_the_clean_cell_A": 1.69, "guest_to_neighbours_A": {"Rh": [1.9, 1.9, 1.97, 1.99]}, "guest_Voronoi_volume_A3": 9.6, "largest_move_of_the_host_A": 0.22, "guest_Bader_charge_e": -0.83, "segregation_energy_eV": -0.82}}, {"form": "interstitial, 2.8 Å from the plane", "such_places_per_nm2": 6.53, "r²SCAN": {"nearest_site_of_the_clean_cell_A": 1.54, "guest_to_neighbours_A": {"Rh": [1.87, 1.89, 1.89, 1.91]}, "guest_Voronoi_volume_A3": 10.0, "largest_move_of_the_host_A": 0.34, "guest_Bader_charge_e": -0.8, "segregation_energy_eV": -0.79}}, {"form": "interstitial, 3.5 Å from the plane", "such_places_per_nm2": 6.53, "r²SCAN": {"nearest_site_of_the_clean_cell_A": 1.51, "guest_to_neighbours_A": {"Rh": [1.87, 1.89, 1.9, 1.9]}, "guest_Voronoi_volume_A3": 10.0, "largest_move_of_the_host_A": 0.37, "guest_Bader_charge_e": -0.8, "segregation_energy_eV": -0.78}}, {"form": "interstitial, 1.9 Å from the plane", "such_places_per_nm2": 6.53, "r²SCAN": {"nearest_site_of_the_clean_cell_A": 1.82, "guest_to_neighbours_A": {"Rh": [1.96, 1.96, 2.02, 2.07, 2.12, 2.12]}, "guest_Voronoi_volume_A3": 8.7, "largest_move_of_the_host_A": 0.17, "guest_Bader_charge_e": -0.9, "segregation_energy_eV": -0.7}}, {"form": "interstitial, 2.7 Å from the plane", "such_places_per_nm2": 6.53, "r²SCAN": {"nearest_site_of_the_clean_cell_A": 1.85, "guest_to_neighbours_A": {"Rh": [1.98, 1.98, 2.03, 2.07, 2.07, 2.14]}, "guest_Voronoi_volume_A3": 8.6, "largest_move_of_the_host_A": 0.16, "guest_Bader_charge_e": -0.9, "segregation_energy_eV": -0.67}}], "lowest_form": {"segregation_energy_eV": {"r²SCAN": -1.25, "PBEsol": -1.08, "RPBE": -1.08}, "agreement": "The methods agree on the sign. In r²SCAN, PBEsol and RPBE the boundary binds the guest. They span 0.17 eV, or 14% of the largest."}, "cohesion": {"method": "The cell is parted at the weakest cut that was found for the clean boundary (others may be as weak) by 13 Å of vacuum, with a dipole correction, and relaxed. The change in the work of separation is the guest's energy on the faces less that in its lowest form at the boundary (Rice and Wang's measure), so a positive one strengthens it and a negative one embrittles it. This is ideal brittle parting, with no plasticity, and it matters only as far as the guest gathers there. r²SCAN relaxed 4 of the potential's forms on the faces.", "lab_check": "This sort passed its lab check, of the sign of a guest's effect on cohesion in metals. Most of those measurements are loose, and the size of the change is unchecked.", "doubts": ["Some of these results are doubtful; see the notes after them."], "with_the_guest_in_its_lowest_form_on_or_just_under_either_face": {"form": "added, 0.4 Å beyond the outermost plane of a face", "r²SCAN": {"guest_to_neighbours_A": {"Rh": [1.86, 1.86, 1.89]}, "largest_move_of_the_host_A": 0.21, "guest_Bader_charge_e": -0.74, "change_in_work_function_eV": 0.13, "segregation_energy_eV": -2.49}, "change_in_work_of_separation_eV_per_guest": {"r²SCAN": -1.25, "PBEsol": -1.42, "RPBE": -1.32}, "at_this_coverage": {"r²SCAN": {"J_m2": -0.16, "percent_of_the_clean_work": -3.8}}, "agreement": "The methods agree on the sign. In r²SCAN, PBEsol and RPBE it lowers the work of separation of the boundary. They span 0.17 eV, or 12% of the largest."}, "with_the_guest_left_where_that_cut_finds_it": "That cut misses the guest, which stays 1.8 Å under a face.", "notes_on_the_results": {"doubts": ["In r²SCAN, on the faces, the cell without the guest is magnetic, which may be an artefact.", "So its faces are metastable, and the value of a guest that disturbs them is unsure by up to about 0.5 eV."]}}, "structure": {"about": "The lowest form at the boundary, relaxed in r²SCAN, in Å, from the guest outwards. The boundary is normal to z.", "cell": [[10.75, 0.0, 0.0], [5.375, 11.402, 0.0], [0.0, 0.0, 24.504]], "atoms": "N 0.00 0.00 0.00; Rh -1.47 -0.33 1.13; Rh 1.47 -0.33 1.13; Rh 0.00 1.70 -0.84; Rh 0.00 -0.93 -1.66; Rh 1.35 -2.78 -0.26; Rh -1.35 -2.78 -0.26; Rh 1.35 2.49 1.37; Rh -1.35 2.49 1.37; Rh 2.70 1.60 -0.78; Rh -2.70 1.60 -0.78; Rh -2.70 -0.87 -1.58; Rh 2.70 -0.87 -1.58; Rh 0.00 1.09 3.10; Rh 0.00 -2.56 2.08; Rh 1.37 1.03 -3.08; Rh -1.37 1.03 -3.08; Rh 1.34 -1.10 3.77; Rh -1.34 -1.10 3.77; Rh -4.06 -0.26 0.85; Rh 4.06 -0.26 0.85; Rh 0.00 4.21 -0.12; Rh 0.00 -3.37 -2.55; Rh 2.70 1.08 3.09; Rh -2.70 1.07 3.09; Rh 2.70 -2.53 2.07; Rh -2.71 -2.53 2.07; Rh -1.36 -1.46 -3.87; Rh 1.36 -1.46 -3.87; Rh 1.35 3.51 -2.27; Rh -1.35 3.51 -2.27; Rh 0.00 -4.79 0.85; Rh 4.03 -2.76 -0.27; Rh -4.03 -2.76 -0.27; Rh 4.03 2.47 1.35; Rh -4.03 2.47 1.35; Rh 2.68 4.19 -0.12; Rh -2.69 4.19 -0.12; Rh 2.68 -3.36 -2.53; Rh -2.68 -3.36 -2.54; Rh 4.04 1.01 -3.05; Rh -4.04 1.01 -3.05; Rh 0.00 4.57 2.42; Rh 0.00 0.43 -5.33; Rh 0.00 2.90 -4.53; Rh 1.34 3.27 4.20; Rh -1.35 3.27 4.20; Rh -2.69 -4.78 0.86; Rh 2.69 -4.78 0.86; Rh 4.03 -1.09 3.75; Rh 1.35 0.96 5.37; Rh -1.35 0.96 5.37; Rh -4.04 -1.09 3.75; Rh 1.34 -5.31 -1.35; Rh -1.34 -5.31 -1.35; Rh 5.37 1.59 -0.77; Rh -5.37 -0.87 -1.56; Rh 4.03 -1.46 -3.84; Rh -4.03 -1.46 -3.84; Rh 4.03 3.49 -2.25; Rh 0.00 -3.20 4.83; Rh 2.69 4.56 2.42; Rh -2.69 4.56 2.42; Rh 1.35 -4.72 3.18; Rh -1.35 -4.72 3.18; Rh 2.69 0.43 -5.33; Rh -2.69 0.43 -5.33; Rh 2.69 2.90 -4.52; Rh -2.69 2.90 -4.52; Rh -5.38 -2.47 2.03; Rh 5.37 1.05 3.05; Rh 0.00 -2.17 -5.98; Rh 2.69 -3.20 4.82; Rh -2.69 -3.20 4.82; Rh 1.34 -4.07 -4.73; Rh -1.34 -4.07 -4.73; Rh 0.00 5.40 -3.55; Rh 1.34 -1.48 6.30; Rh -1.35 -1.48 6.30; Rh 4.03 3.27 4.20; Rh 4.04 0.96 5.35; Rh -4.04 0.96 5.35; Rh -4.03 -5.30 -1.35; Rh 5.37 4.19 -0.12; Rh -5.38 -3.36 -2.53; Rh 2.70 -2.18 -5.98; Rh -2.70 -2.18 -5.98; Rh -4.04 -4.71 3.18; Rh 2.69 5.41 -3.55; Rh -2.70 5.41 -3.55; Rh 0.00 2.96 6.49; Rh -5.37 -4.76 0.86; Rh -4.03 -4.07 -4.72; Rh -1.35 2.29 -6.95; Rh 1.34 2.29 -6.95; Rh 5.37 4.56 2.42; Rh 0.00 0.41 7.55; Rh 1.34 -0.46 -7.44; Rh -1.34 -0.46 -7.44; Rh 5.37 0.43 -5.33; Rh 5.37 2.89 -4.53; Rh 4.03 -1.48 6.29; Rh -4.03 -1.48 6.29; Rh 2.69 2.96 6.49; Rh -2.69 2.96 6.48; Rh 0.00 5.46 5.35; Rh 1.34 4.79 -5.80; Rh -1.35 4.79 -5.80; Rh -5.38 -3.20 4.81; Rh 6.72 3.49 -2.25; Rh 2.69 0.41 7.55; Rh -2.69 0.41 7.55; Rh -2.69 5.46 5.34; Rh 2.69 5.46 5.34; Rh 1.34 -4.09 6.94; Rh -1.34 -4.09 6.94; Rh -5.38 -2.17 -5.97; Rh 0.00 -4.61 -6.93; Rh 4.03 2.29 -6.95; Rh -4.03 2.29 -6.95; Rh 5.37 5.39 -3.54; Rh 4.03 -0.46 -7.44; Rh -4.03 -0.46 -7.44; Rh 4.03 4.79 -5.80; Rh 6.71 3.27 4.20; Rh -6.72 -5.30 -1.35; Rh 0.00 -2.21 8.43; Rh 2.69 -4.61 -6.93; Rh -2.69 -4.61 -6.93; Rh -6.72 -4.71 3.18; Rh 0.00 -2.55 -8.51; Rh 5.37 2.96 6.48; Rh -4.03 -4.09 6.94; Rh 2.69 -2.21 8.42; Rh -2.69 -2.21 8.42; Rh 1.34 2.35 8.73; Rh -1.35 2.35 8.73; Rh 0.00 1.01 -9.10; Rh -6.72 -4.07 -4.72; Rh 1.34 4.86 7.75; Rh -1.35 4.86 7.75; Rh 0.00 4.50 -8.09; Rh 5.37 0.41 7.55; Rh 2.69 -2.55 -8.51; Rh -2.69 -2.55 -8.51; Rh 5.38 5.46 5.35; Rh 2.69 1.01 -9.10; Rh -2.69 1.01 -9.10; Rh 2.69 4.50 -8.09; Rh -2.69 4.50 -8.09; Rh 1.34 -0.31 9.73; Rh -1.35 -0.31 9.73; Rh 4.03 2.35 8.73; Rh -4.03 2.35 8.73; Rh -5.38 -4.61 -6.93; Rh 4.03 4.85 7.75; Rh 6.72 4.79 -5.80; Rh -5.38 -2.20 8.42; Rh 0.00 -4.68 9.22; Rh -5.38 -2.55 -8.51; Rh 1.34 3.15 -9.82; Rh -1.34 3.15 -9.82; Rh 1.34 -1.20 -10.25; Rh -1.34 -1.20 -10.25; Rh 1.34 -4.69 -9.23; Rh -1.34 -4.69 -9.23; Rh -6.72 -4.09 6.94; Rh 4.03 -0.31 9.73; Rh -4.03 -0.31 9.73; Rh 5.37 1.01 -9.10; Rh 2.69 -4.68 9.22; Rh -2.69 -4.68 9.22; Rh 5.37 4.50 -8.09; Rh 0.00 4.25 10.02; Rh 0.00 1.63 10.90; Rh 4.03 3.15 -9.82; Rh 4.03 -1.20 -10.25; Rh -4.03 -1.20 -10.25; Rh -4.03 -4.69 -9.23; Rh 1.34 -2.80 10.70; Rh -1.34 -2.80 10.70; Rh 2.69 4.25 10.02; Rh -2.69 4.25 10.02; Rh 2.69 1.63 10.90; Rh -2.69 1.63 10.90; Rh 6.72 4.85 7.75; Rh 1.34 1.09 -11.40; Rh -1.35 1.09 -11.40; Rh -5.38 -4.68 9.22; Rh 4.03 -2.81 10.69; Rh -4.03 -2.81 10.69; Rh 0.00 -3.41 -11.39; Rh 0.00 -0.91 11.97; Rh 0.00 5.24 -10.89; Rh 5.37 4.25 10.02; Rh 4.03 1.09 -11.40; Rh -4.03 1.09 -11.40; Rh 2.69 -3.41 -11.38; Rh -2.69 -3.41 -11.38; Rh 5.37 1.63 10.90; Rh 2.69 -0.91 11.97; Rh -2.69 -0.91 11.97; Rh 6.72 3.15 -9.82; Rh -6.72 -4.69 -9.23; Rh 2.69 5.24 -10.89; Rh -2.69 5.24 -10.89; Rh 1.34 -5.26 11.50; Rh -1.35 -5.26 11.50; Rh 1.34 3.53 12.15; Rh -1.34 3.53 12.15; Rh -5.38 -3.41 -11.39; Rh -5.38 -0.91 11.97; Rh 5.37 5.24 -10.89; Rh -4.03 -5.26 11.50; Rh 4.03 3.53 12.15; Rh 6.72 3.53 12.15; Rh -6.72 -5.26 11.50"}, "run_times": ["relaxations with the learned potential PET-MAD, which propose the guest's sites, 3 runs (108 to 216 atoms): 52 to 537 s each on 16 vCPUs (AMD EPYC, Intel Xeon).", "r²SCAN relaxation, 4 runs (108 to 109 atoms): 135 to 233 s each on 8 vCPUs (AMD EPYC).", "r²SCAN single point, with a search for lower electronic states, in the DFT code, 7 runs (108 to 217 atoms): 35 to 568 s each on one H200.", "PBEsol stresses of the perfect crystal, for its lattice, in the DFT code (1 atoms): 6 s on 16 vCPUs (AMD EPYC).", "PBEsol single point, with a search for lower electronic states, in the DFT code, 2 runs (108 to 109 atoms): 24 to 25 s each on one H100.", "RPBE stresses of the perfect crystal, for its lattice, in the DFT code (1 atoms): 5 s on 16 vCPUs (AMD EPYC).", "RPBE single point, with a search for lower electronic states, in the DFT code, 7 runs (108 to 217 atoms): 23 to 82 s each on one H200.", "r²SCAN relaxation, 8 runs (216 to 217 atoms): 14 to 97 s each on one H200.", "r²SCAN relaxation, 8 runs (216 to 217 atoms): 307 to 561 s each on 16 vCPUs (AMD EPYC).", "r²SCAN single point, with a search for lower electronic states, in the DFT code, 7 runs (216 to 217 atoms): 1,439 to 2,311 s each on 32 vCPUs (AMD EPYC, Intel Xeon).", "PBEsol single point, with a search for lower electronic states, in the DFT code, 5 runs (216 to 217 atoms): 48 to 77 s each on one H200."]}